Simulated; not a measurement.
{"property": "wetting of a surface by a metal: the energies of its first pseudomorphic layers", "metal": "Ta", "substrate": "Ti(0001)", "series": ["Whole layers on Ti(0001), by the metal", "Whole layers of Ta, by the substrate"], "slab": "The slab was cut from the bulk crystal, and its lowest 2 atoms are held. Its cell has 8 atoms.", "method": "Plane-wave PAW DFT, with a dipole correction, a 16×16 k-mesh and 0.15 eV of Gaussian smearing, from which the energies are extrapolated to none. r²SCAN+rVV10 (cutoff 450 eV) chose the structures. PBEsol (420 eV), rev-vdW-DF2 (420 eV) and RPBE (420 eV) relaxed those again wherever they give a value, with no wider search. Each of these has its own lattice constant, with r²SCAN+rVV10's c/a. In the DFT code each final energy had a search for lower electronic states with collinear spins, which doesn't try every magnetic order. There is no spin–orbit, zero-point or thermal term, and no vibrations were calculated. The free atom is in each method's lowest state, which needn't be the real atom's.", "search": "Each layer has one atom in the face's smallest cell. It was relaxed from each deep hollow of the best stack so far. Each method then relaxed the best again from a shifted start with no symmetry, while the other places may be saddles. The buried layer began as the first, with its atom and the substrate's top one swapped. The face's smallest cell allows nothing with a longer period, such as a slightly denser or looser layer, a dislocation, a ripple, or an alloy or antiferromagnetic order within a layer, any of which could lie lower. The clean face is unreconstructed too, which favours wetting where the real one reconstructs.", "definitions": "A layer's energy is the best stack's with it less the best without it, for each atom, over the unstrained bulk metal. If the first is negative, a whole layer is lower than large islands on this bare surface, so the metal wets it in equilibrium. If it's positive, this pseudomorphic layer alone doesn't wet.", "known_errors": "This method missed our own mark against measurements. In r²SCAN+rVV10 the first layer's sign gave the observed growth in 29 of 35 pairs, and wrongly said 'wets' in 1 and 'does not wet' in 5, while guessing that metals alone are wetted gets 29. Most of the latter misses are cobalt's. Real growth needn't be in equilibrium, and no nitride or carbide was among those pairs. On twelve of their own faces, metals' layers, which should be zero, were within 0.04 eV of it (about 1% of their cohesive energies). The smallest cell can hold a layer that isn't stable. Growing a stack layer by layer can miss a lower one. ", "doubts": ["Some of these results are doubtful; see the notes after them."], "layers'_energies_over_the_bulk_metal_eV": {"layer 1": {"r²SCAN+rVV10": 0.5, "PBEsol": 0.35, "rev-vdW-DF2": 0.33, "RPBE": 0.36}, "layer 2": {"r²SCAN+rVV10": 0.07, "PBEsol": 0.08, "rev-vdW-DF2": 0.08, "RPBE": 0.06}, "layer 3": {"r²SCAN+rVV10": 0.11, "PBEsol": 0.12, "rev-vdW-DF2": 0.12, "RPBE": 0.1}}, "agreement_on_the_sign": {"layer 1": "all 4 methods agree", "layer 2": "all 4 methods agree", "layer 3": "all 4 methods agree"}, "first_layer's_change_of_the_surface_energy_J_per_m2": {"r²SCAN+rVV10": 1.08, "PBEsol": 0.77, "rev-vdW-DF2": 0.72, "RPBE": 0.76}, "first_layer's_binding_against_free_atoms_eV": {"r²SCAN+rVV10": 7.8, "PBEsol": 8.58, "rev-vdW-DF2": 7.92, "RPBE": 7.11}, "first_layer_buried_under_the_substrate's_top_layer_over_lying_on_it_eV": {"r²SCAN+rVV10": -0.29, "PBEsol": -0.17, "rev-vdW-DF2": -0.15, "RPBE": -0.18}, "free_atom's_unpaired_electrons": {"r²SCAN+rVV10": 3.0, "PBEsol": 3.0, "rev-vdW-DF2": 3.0, "RPBE": 3.0}, "bulk_metal_cohesive_energy_eV": {"r²SCAN+rVV10": 8.31, "PBEsol": 8.93, "rev-vdW-DF2": 8.26, "RPBE": 7.48}, "in_r²SCAN+rVV10": {"surface_cell_ang": [[2.928, 0.0], [1.464, 2.536]], "bulk_metal": "bcc, with a = 3.294 Å", "principal_strains_of_the_layers_percent": {"against its own bcc (110)": [8.9, -11.1], "against fcc (111) at the same volume per atom": [-0.2, -0.2]}, "clean_slab": {"work_function_eV": 4.09}, "with 1 layer": {"neighbours_beneath_from_the_first_layer_up": ["2 Ti at 2.73 Å"], "top_layer's_other_places_over_this_one_eV": {"3 Ti at 2.88 Å": 0.11}, "Hirshfeld_moments_from_the_first_layer_up_muB": [0.0], "top_layer's_d_band_centre_within_-10_to_8_eV_of_the_Fermi_level_eV": 1.23, "work_function_eV": 5.14, "atoms_ang": ["Ti 0.000 0.000 2.000", "Ti 2.928 1.690 4.313", "Ti 0.002 0.001 6.682", "Ti 2.932 1.693 8.985", "Ti 0.004 0.002 11.301", "Ti 2.930 1.692 13.616", "Ti 0.014 0.008 15.924", "Ti 2.931 1.692 18.266", "Ta 5.108 2.948 20.574"]}, "with 2 layers": {"neighbours_beneath_from_the_first_layer_up": ["2 Ti at 2.82 Å", "2 Ta at 2.77 Å"], "top_layer's_other_places_over_this_one_eV": {"2 Ta at 2.99 Å and 1 Ta at 3.00 Å": 0.25, "1 Ta at 2.78 Å and 2 Ta at 3.11 Å": 0.25}, "Hirshfeld_moments_from_the_first_layer_up_muB": [0.0, 0.0], "top_layer's_d_band_centre_within_-10_to_8_eV_of_the_Fermi_level_eV": 1.19, "work_function_eV": 4.99, "atoms_ang": ["Ti 0.000 0.000 2.000", "Ti 2.928 1.690 4.313", "Ti 0.000 0.000 6.680", "Ti 2.928 1.691 8.986", "Ti -0.002 0.000 11.298", "Ti 2.926 1.690 13.613", "Ti 0.004 0.004 15.932", "Ti 2.913 1.683 18.236", "Ta 4.911 2.836 20.636", "Ta 7.101 4.101 22.988"]}, "with 3 layers": {"neighbours_beneath_from_the_first_layer_up": ["2 Ti at 2.93 Å and 1 Ti at 2.98 Å, and straight above Ti at a depth of 4.71 Å", "2 Ta at 2.83 Å", "2 Ta at 2.78 Å, and straight above Ta at a depth of 4.78 Å"], "Hirshfeld_moments_from_the_first_layer_up_muB": [0.0, 0.0, 0.0], "top_layer's_d_band_centre_within_-10_to_8_eV_of_the_Fermi_level_eV": 1.2, "work_function_eV": 5.03, "atoms_ang": ["Ti 0.000 0.000 2.000", "Ti 2.928 1.690 4.313", "Ti 0.001 0.001 6.681", "Ti 2.929 1.692 8.986", "Ti 0.002 0.002 11.303", "Ti 2.931 1.694 13.607", "Ti -0.002 0.001 15.944", "Ti 2.920 1.688 18.234", "Ta 4.437 2.566 20.649", "Ta 6.608 3.820 23.072", "Ta 8.799 5.085 25.432"]}, "with the buried layer": {"top_atoms_ang": ["Ti 2.928 1.685 13.626", "Ti -0.001 0.002 15.927", "Ta 2.928 2.390 18.329", "Ti 4.391 2.418 20.610"]}}, "notes_on_the_results": {"doubts": ["The clean slab is magnetic in r²SCAN+rVV10, PBEsol, rev-vdW-DF2 and RPBE, which may be an artefact, and the energies there include whatever of that magnetism the metal quenches.", "With the stack of 3, a layer moved from r²SCAN+rVV10's structure by 0.7 Å in PBEsol and 0.7 Å in rev-vdW-DF2, so that energy is of another structure, which also affects any that is counted from it."]}, "run_times": ["r²SCAN+rVV10 relaxation of a bulk metal in the DFT code, 2 runs (1 to 2 atoms): 12 s each on 8 vCPUs (AMD EPYC).", "r²SCAN+rVV10 relaxation of a clean slab (8 atoms): 199 s on 16 vCPUs (AMD EPYC).", "r²SCAN+rVV10 relaxation of whole layers, with the search for lower states, in the DFT code, 12 runs (9 to 11 atoms): 276 to 881 s each on 8 vCPUs (AMD EPYC).", "r²SCAN+rVV10 relaxation of whole layers from a shifted start, with no symmetry, in the DFT code, 4 runs (9 to 11 atoms): 161 to 225 s each on 8 vCPUs (AMD EPYC).", "PBEsol relaxation of a bulk metal in the DFT code, 2 runs (1 to 2 atoms): 8 to 9 s each on 8 vCPUs (AMD EPYC).", "PBEsol relaxation of a clean slab (8 atoms): 15 s on 16 vCPUs (AMD EPYC).", "PBEsol relaxation of whole layers, with the search for lower states, in the DFT code, 4 runs (9 to 11 atoms): 228 to 371 s each on 8 vCPUs (AMD EPYC).", "PBEsol relaxation of whole layers from a shifted start, with no symmetry, in the DFT code, 4 runs (9 to 11 atoms): 94 to 211 s each on 8 vCPUs (AMD EPYC).", "rev-vdW-DF2 relaxation of a bulk metal in the DFT code, 2 runs (1 to 2 atoms): 9 to 11 s each on 8 vCPUs (AMD EPYC).", "rev-vdW-DF2 relaxation of a clean slab (8 atoms): 16 s on 16 vCPUs (AMD EPYC).", "rev-vdW-DF2 relaxation of whole layers, with the search for lower states, in the DFT code, 4 runs (9 to 11 atoms): 226 to 418 s each on 8 vCPUs (AMD EPYC).", "rev-vdW-DF2 relaxation of whole layers from a shifted start, with no symmetry, in the DFT code, 4 runs (9 to 11 atoms): 130 to 184 s each on 8 vCPUs (AMD EPYC).", "RPBE relaxation of a bulk metal in the DFT code, 2 runs (1 to 2 atoms): 9 s each on 8 vCPUs (AMD EPYC).", "RPBE relaxation of a clean slab (8 atoms): 10 s on 16 vCPUs (AMD EPYC).", "RPBE relaxation of whole layers, with the search for lower states, in the DFT code, 4 runs (9 to 11 atoms): 200 to 513 s each on 8 vCPUs (AMD EPYC).", "RPBE relaxation of whole layers from a shifted start, with no symmetry, in the DFT code, 4 runs (9 to 11 atoms): 116 to 184 s each on 8 vCPUs (AMD EPYC).", "r²SCAN+rVV10 single point of a clean slab, with the search for lower states, in the DFT code (8 atoms): 87 s on 16 vCPUs (AMD EPYC).", "r²SCAN+rVV10 states of a free atom in the DFT code (1 atoms): 49 s on 8 vCPUs (AMD EPYC).", "PBEsol single point of a clean slab, with the search for lower states, in the DFT code (8 atoms): 73 s on 16 vCPUs (AMD EPYC).", "PBEsol states of a free atom in the DFT code (1 atoms): 16 s on 8 vCPUs (AMD EPYC).", "rev-vdW-DF2 single point of a clean slab, with the search for lower states, in the DFT code (8 atoms): 48 s on 16 vCPUs (AMD EPYC).", "rev-vdW-DF2 states of a free atom in the DFT code (1 atoms): 31 s on 8 vCPUs (AMD EPYC).", "RPBE single point of a clean slab, with the search for lower states, in the DFT code (8 atoms): 84 s on 16 vCPUs (AMD EPYC).", "RPBE states of a free atom in the DFT code (1 atoms): 17 s on 8 vCPUs (AMD EPYC)."]}